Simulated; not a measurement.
{"property": "how strain changes a point defect's energies", "host": "θ-Al2O3", "formula": "Al2O3", "defect": "Mg on a site of Al paired with Si on a site of Al", "symbol": "Mg_Al–Si_Al", "method": "Plane-wave PAW DFT, in a supercell of 190 sites with one k-point away from Γ, Gaussian smearing of 0.01 eV and no symmetry, at 0 K and without vibrations, dispersion or spin–orbit coupling. Each charge starts from its own lowest site, structure and spin, which a search of many sites, rebonded shapes and random moves had found in r²SCAN and HSE06, without strain and with an older build. HSE06 relaxed the atoms to 0.005 eV/Å without strain, and to 0.01 at each strain of the series. DD-r²SCAN, r²SCAN and HSEsol each moved the atoms again, without strain. Each method has its own lattice and elastic constants, and its cutoff's middle is 510 eV in HSE06, 570 eV in DD-r²SCAN, 570 eV in r²SCAN and 570 eV in HSEsol. DD-r²SCAN is a dielectric-dependent global hybrid on r²SCAN, whose 33.2% of exact exchange is the inverse of r²SCAN's optical permittivity. Each relaxed cell was searched for lower electronic states, with an open shell's net spin held. A strained one starts from the unstrained structure and magnetic order, so another form may come lower under strain. Dipoles come from the stress less the perfect supercell's, averaged over the defect's own symmetry. Charged formation energies have Kumagai and Oba's correction, with r²SCAN's static permittivity and its slope in the strain. Their dipoles take the band edge's own slope, in place of the program's estimated offset.", "known_error": "Against measurements, and as a share of their mean size, HSE06 missed the volumes of 12 dopants in Si, Ge, GaAs and diamond by 20% on average, the pressure shifts of 16 levels in Si, Ge, GaAs and InP by 19%, and the traceless dipoles of 6 defects in Si and diamond by 26%, with every clear sign right. Most of those levels' shifts are largely the band's own. No other host was checked, and so no oxide or nitride.", "definitions": "Strain and stress are positive in tension. The conventional cell's a lies along x and its b in the plane of x and y, and tensors are listed as xx, yy, zz, yz, xz and xy. The elastic dipole is minus the formation energy's slope in the strain, with the atoms' chemical potentials fixed. The relaxation volume is that energy's slope in the pressure, where 1 Å³ is 6.24 meV/GPa. It's the crystal's change of volume at a fixed number of sites. An atom's listed neighbours are only its nearest, and may leave out bonds that are over about a tenth longer. A charged defect's values depend on where its electrons go, and have the Fermi level tied to the valence band's top unless they name the conduction band. Where a strain splits either edge, dipoles and slopes take its mean, while the series takes the highest valence state and the lowest conduction one. Under biaxial strain the crystal is a film on the named plane with a free face, and under uniaxial stress a bar along the named direction with free sides, both by linear elasticity. The values hold only for the printed form and its copies under the host's symmetry. Any form on an unlike site or along an unlike bond wasn't strained, though it can lie close in energy and have slopes of the other sign.", "notes": ["At the charge -2: In the search this pair lay above its separated parts at every Fermi level, so it isn't bound, and would last only while they can't move.", "All the methods share a supercell and k-point that needn't have the host's symmetry. Where an unpaired electron has nearly equal orbitals to choose from, that can pick one or turn the dipole.", "r²SCAN has no value for the charge +1, since a carrier spread over the supercell."], "host_crystal": {"space_group": "C2/m", "a_b_c_Å": {"HSE06": [11.802, 2.908, 5.615], "DD-r²SCAN": [11.706, 2.886, 5.578], "r²SCAN": [11.809, 2.91, 5.621], "HSEsol": [11.719, 2.894, 5.59]}, "β_in_HSE06_degrees": 104.1, "volume_per_atom_Å3": {"HSE06": 9.35, "DD-r²SCAN": 9.14, "r²SCAN": 9.37, "HSEsol": 9.19}, "bulk_modulus_GPa": {"HSE06": 203, "DD-r²SCAN": 219, "r²SCAN": 203, "HSEsol": 208}, "elastic_constants_in_HSE06_GPa": {"C11": 295, "C12": 123, "C13": 148, "C15": -30, "C22": 427, "C23": 72, "C25": 16, "C33": 443, "C35": 16, "C44": 81, "C46": 23, "C55": 112, "C66": 132}, "band_gap_eV": {"HSE06": 6.6, "DD-r²SCAN": 8.9, "r²SCAN": 5.57, "HSEsol": 6.65}, "gap_under_pressure_meV_per_GPa": {"HSE06": 45.4, "DD-r²SCAN": 45.2, "r²SCAN": 44.9, "HSEsol": 44.7}, "dipole_to_add_per_unit_charge_for_the_conduction_band_in_HSE06_eV": [8.7, 9.1, 10.5, 0.0, -1.7, 0.0]}, "states": [{"charge": 1, "net_spin_μB": 1, "structure_in_HSE06": {"point_group_within_0.04_Å": "1", "in_words": "One Si has 4 O at 1.62 to 1.67 Å, and lies on a site of Al, which in the perfect crystal has 4 neighbours at a mean 1.76 Å. One Mg has 6 O at 1.98 to 2.11 Å and 1 Al at 2.84 Å, and lies on a site of Al, which in the perfect crystal has 6 neighbours at a mean 1.92 Å. The largest moments, in μB, are 0.74 on O.", "nearest_atoms_Å": ["Si 1.40 -0.70 0.35", "Mg -1.40 0.70 -0.35", "O 0.58 0.68 0.11", "O 0.52 -2.05 0.07", "O 1.78 -0.71 1.94", "O 2.60 -0.71 -0.80", "O -1.76 -0.81 0.88", "O -3.32 0.78 -0.97", "O -1.27 -0.81 -1.71", "O -1.26 2.32 -1.67", "O -1.68 2.35 0.94", "Al -1.46 -2.14 -0.31"]}, "Bader_charges_and_volumes_in_HSE06": "Si +3.30 e and 2.8 Å³; Mg +1.75 e and 4.4 Å³; the perfect host's Al +2.58 e and 3.3 Å³; the perfect host's O -1.72 e and 13.4 Å³", "elastic_dipole_eV": {"HSE06": [5.0, 6.6, 4.0, -0.7, 3.6, -0.9], "DD-r²SCAN": [5.5, 7.1, 4.2, -0.7, 3.8, -0.9], "HSEsol": [4.5, 6.4, 3.6, -0.7, 3.6, -0.9]}, "relaxation_volume_Å3": {"HSE06": 4.2, "DD-r²SCAN": 4.2, "HSEsol": 3.9}, "relaxation_volume_with_the_Fermi_level_at_the_conduction_band_Å3": {"HSE06": 11.5, "DD-r²SCAN": 11.5, "HSEsol": 11.0}, "slopes_of_the_formation_energy": {"meV_per_%_of_biaxial_strain": {"(0 0 1)": {"HSE06": -103, "DD-r²SCAN": -112, "HSEsol": -99}}, "meV_per_%_of_strain_under_uniaxial_stress": {"[1 0 0]": {"HSE06": -34, "DD-r²SCAN": -37, "HSEsol": -32}}}}, {"charge": 0, "net_spin_μB": 0, "structure_in_HSE06": {"point_group_within_0.1_Å": "1", "in_words": "One Si has 4 O at 1.61 to 1.67 Å, and lies on a site of Al, which in the perfect crystal has 4 neighbours at a mean 1.76 Å. One Mg has 6 O at 1.99 to 2.11 Å, and lies on a site of Al, which in the perfect crystal has 6 neighbours at a mean 1.92 Å.", "nearest_atoms_Å": ["Si 1.42 -0.73 0.31", "Mg -1.41 0.73 -0.31", "O 0.61 0.64 0.06", "O 0.54 -2.08 0.03", "O 1.80 -0.74 1.91", "O 2.62 -0.74 -0.84", "O -1.76 -0.85 0.86", "O -1.74 2.30 0.86", "O -3.32 0.73 -1.03", "O -1.25 -0.83 -1.73", "O -1.25 2.28 -1.73"]}, "Bader_charges_and_volumes_in_HSE06": "Si +3.30 e and 2.8 Å³; Mg +1.75 e and 4.4 Å³", "elastic_dipole_eV": {"HSE06": [4.2, 5.2, 1.7, -0.2, 2.1, -0.4], "DD-r²SCAN": [4.1, 5.4, 1.6, -0.2, 2.1, -0.5], "r²SCAN": [3.9, 5.0, 1.5, -0.2, 2.0, -0.4], "HSEsol": [3.8, 5.1, 1.5, -0.2, 1.9, -0.4]}, "relaxation_volume_Å3": {"HSE06": 3.1, "DD-r²SCAN": 2.8, "r²SCAN": 2.9, "HSEsol": 2.9}, "slopes_of_the_formation_energy": {"meV_per_%_of_biaxial_strain": {"(0 0 1)": {"HSE06": -90, "DD-r²SCAN": -91, "r²SCAN": -86, "HSEsol": -86}}, "meV_per_%_of_strain_under_uniaxial_stress": {"[1 0 0]": {"HSE06": -31, "DD-r²SCAN": -30, "r²SCAN": -29, "HSEsol": -28}}}}, {"charge": -2, "net_spin_μB": 0, "structure_in_HSE06": {"point_group_within_0.1_Å": "1", "in_words": "One Si has 3 O at 1.74 to 1.78 Å, 1 O at 1.97 Å and 1 Al at 2.33 Å, and lies 0.38 Å from a site of Al, which in the perfect crystal has 4 neighbours at a mean 1.76 Å. One Mg has 6 O at 2.00 to 2.15 Å and 1 Al at 2.83 Å, and lies on a site of Al, which in the perfect crystal has 6 neighbours at a mean 1.92 Å. The host's other largest moves are O by 0.40 Å.", "nearest_atoms_Å": ["Si 1.43 -0.86 0.36", "Mg -1.43 0.86 -0.36", "O 0.62 0.64 0.04", "O 1.60 -0.49 2.06", "O 0.08 -1.93 -0.05", "O 2.65 -0.47 -1.14", "O -2.03 -0.63 0.84", "O -1.84 2.45 0.80", "O -1.41 -0.62 -1.81", "O -3.41 0.93 -1.09", "O -1.34 2.46 -1.79", "Al 1.39 -3.18 0.28", "Al -1.65 -1.96 -0.36"]}, "Bader_charges_and_volumes_in_HSE06": "Si +1.89 e and 8.4 Å³; Mg +1.75 e and 4.5 Å³", "elastic_dipole_eV": {"HSE06": [16.0, 4.1, 18.1, -0.6, -4.4, 0.6], "DD-r²SCAN": [16.1, 3.9, 18.3, -0.6, -4.4, 0.5], "r²SCAN": [16.2, 4.2, 18.0, -0.6, -4.0, 0.6], "HSEsol": [15.4, 4.2, 17.5, -0.5, -4.2, 0.5]}, "relaxation_volume_Å3": {"HSE06": 10.1, "DD-r²SCAN": 9.3, "r²SCAN": 10.1, "HSEsol": 9.5}, "relaxation_volume_with_the_Fermi_level_at_the_conduction_band_Å3": {"HSE06": -4.5, "DD-r²SCAN": -5.1, "r²SCAN": -4.2, "HSEsol": -4.9}, "slopes_of_the_formation_energy": {"meV_per_%_of_biaxial_strain": {"(0 0 1)": {"HSE06": -101, "DD-r²SCAN": -98, "r²SCAN": -107, "HSEsol": -93}}, "meV_per_%_of_strain_under_uniaxial_stress": {"[1 0 0]": {"HSE06": -79, "DD-r²SCAN": -80, "r²SCAN": -83, "HSEsol": -73}}}}], "levels": [{"transition": "(+1/0)", "above_the_valence_band_eV": {"HSE06": 0.17, "DD-r²SCAN": 1.31, "HSEsol": 0.1}, "growth_of_its_distance_from_the_valence_band_meV_per_GPa": {"HSE06": -7, "DD-r²SCAN": -9, "HSEsol": -6}, "growth_of_its_distance_from_the_conduction_band_meV_per_GPa": {"HSE06": 53, "DD-r²SCAN": 54, "HSEsol": 51}}, {"transition": "(0/-2)", "notes": ["In r²SCAN it lies outside the gap."], "above_the_valence_band_eV": {"HSE06": 6.52, "DD-r²SCAN": 7.95, "r²SCAN": 5.7, "HSEsol": 6.57}, "growth_of_its_distance_from_the_valence_band_meV_per_GPa": {"HSE06": 22, "DD-r²SCAN": 20, "r²SCAN": 23, "HSEsol": 21}, "growth_of_its_distance_from_the_conduction_band_meV_per_GPa": {"HSE06": 24, "DD-r²SCAN": 25, "r²SCAN": 22, "HSEsol": 24}}], "agreement_of_the_methods": "Each of the defect's volumes and slopes has 3 to 4 methods. Of the 15 that aren't close to zero, they agree on every sign, and their range is a median 10% of the largest size. They agree on the order of the charges' volumes. With r²SCAN in a supercell of 380 sites with its own shape and k-point, the relaxation volume of the charge 0 is 2.9 Å³ against 2.9, which differs by 0% of the host's volume per atom. Its dipole's components change by up to 0.1 eV and its principal values by 0.1, of at most 5.6. With r²SCAN in a supercell of 380 sites with its own shape and k-point, the relaxation volume of the charge -2 is 10.2 Å³ against 10.1, which differs by 1% of the host's volume per atom. Its dipole's components change by up to 0.2 eV and its principal values by 0.3, of at most 21.2.", "series_in_HSE06": {"hydrostatic_pressure": {"volume_change_%": [-1.5, 0.0, 1.5], "pressure_GPa": [3.14, 0.0, -2.96], "band_gap_eV": [6.74, 6.601, 6.464], "charge_+1": {"change_in_formation_energy_meV": [78, 0, -82], "the_same_at_the_conduction_band_meV": [217, 0, -218], "mean_distance_from_Si_to_its_4_nearest_O_Å": [1.637, 1.641, 1.644], "mean_distance_from_Mg_to_its_6_nearest_O_Å": [2.033, 2.046, 2.059]}, "charge_0": {"change_in_formation_energy_meV": [58, 0, -60], "mean_distance_from_Si_to_its_4_nearest_O_Å": [1.636, 1.64, 1.644], "mean_distance_from_Mg_to_its_6_nearest_O_Å": [2.036, 2.049, 2.062]}, "charge_-2": {"change_in_formation_energy_meV": [187, 0, -192], "mean_distance_from_Si_to_its_3_nearest_O_Å": [1.755, 1.757, 1.756], "mean_distance_from_Mg_to_its_6_nearest_O_Å": [2.061, 2.074, 2.087]}, "(+1/0)_above_the_valence_band_eV": [0.149, 0.17, 0.192], "(0/-2)_above_the_valence_band_eV": [6.589, 6.525, 6.459]}, "biaxial_strain_on_(0 0 1)": {"strain_%": [-2.0, -1.0, 0.0, 1.0, 2.0], "stress_GPa": [-8.42, -4.26, 0.0, 4.25, 8.42], "volume_change_per_unit_strain": 1.5, "band_gap_eV": [6.832, 6.719, 6.601, 6.475, 6.341], "rise_of_the_valence_top_beyond_its_mean_slope_meV": [-4, 0, 0, 0, -1], "charge_+1": {"change_in_formation_energy_meV": [198, 101, 0, -105, -215], "the_same_at_the_conduction_band_meV": [430, 219, 0, -230, -475], "mean_distance_from_Si_to_its_4_nearest_O_Å": [1.635, 1.638, 1.641, 1.644, 1.647], "mean_distance_from_Mg_to_its_6_nearest_O_Å": [2.018, 2.032, 2.046, 2.061, 2.076]}, "charge_0": {"change_in_formation_energy_meV": [176, 88, 0, -91, -187], "mean_distance_from_Si_to_its_4_nearest_O_Å": [1.635, 1.637, 1.64, 1.643, 1.646], "mean_distance_from_Mg_to_its_6_nearest_O_Å": [2.021, 2.034, 2.049, 2.064, 2.079]}, "charge_-2": {"change_in_formation_energy_meV": [174, 90, 0, -104, -223], "mean_distance_from_Si_to_its_3_nearest_O_Å": [1.747, 1.752, 1.757, 1.762, 1.767], "mean_distance_from_Mg_to_its_6_nearest_O_Å": [2.049, 2.061, 2.074, 2.088, 2.101]}, "(+1/0)_above_the_valence_band_eV": [0.147, 0.157, 0.17, 0.183, 0.197], "(0/-2)_above_the_valence_band_eV": [6.524, 6.526, 6.525, 6.518, 6.507], "notes": ["At +1% and +2%, (0/-2) lies in the conduction band, so the charge -2 isn't stable in the gap there, though the supercell holds it."]}, "uniaxial_stress_along_[1 0 0]": {"strain_%": [-1.0, 0.0, 1.0], "stress_GPa": [-2.06, 0.0, 2.1], "volume_change_per_unit_strain": 0.44, "band_gap_eV": [6.627, 6.601, 6.574], "charge_+1": {"change_in_formation_energy_meV": [33, 0, -34], "the_same_at_the_conduction_band_meV": [59, 0, -61], "mean_distance_from_Si_to_its_4_nearest_O_Å": [1.64, 1.641, 1.641], "mean_distance_from_Mg_to_its_6_nearest_O_Å": [2.043, 2.046, 2.05]}, "charge_0": {"change_in_formation_energy_meV": [30, 0, -31], "mean_distance_from_Si_to_its_4_nearest_O_Å": [1.64, 1.64, 1.64], "mean_distance_from_Mg_to_its_6_nearest_O_Å": [2.045, 2.049, 2.053]}, "charge_-2": {"change_in_formation_energy_meV": [75, 0, -78], "mean_distance_from_Si_to_its_3_nearest_O_Å": [1.756, 1.757, 1.756], "mean_distance_from_Mg_to_its_6_nearest_O_Å": [2.071, 2.074, 2.078]}, "(+1/0)_above_the_valence_band_eV": [0.167, 0.17, 0.173], "(0/-2)_above_the_valence_band_eV": [6.547, 6.525, 6.501]}}, "run_times": ["HSE06 relaxation and search for lower states of the perfect supercell, in the DFT code (190 atoms): 25 s on one H200.", "HSE06 relaxation and search for lower states, in the DFT code, 3 runs (190 atoms): 29 to 32 s each on one H100.", "HSE06 relaxations and searches for lower states under strain of the perfect supercell, in the DFT code, 3 runs (190 atoms): 43 to 73 s each on one H200.", "HSE06 relaxations and searches for lower states under strain, in the DFT code, 3 runs (190 atoms): 181 to 196 s each on one H100.", "DD-r²SCAN relaxation and search for lower states of the perfect supercell, in the DFT code (190 atoms): 34 s on one H200.", "DD-r²SCAN relaxation and search for lower states, in the DFT code, 3 runs (190 atoms): 36 to 54 s each on one H100.", "r²SCAN relaxation and search for lower states of the perfect supercell, in the DFT code (190 atoms): 121 s on 8 vCPUs (AMD EPYC).", "r²SCAN relaxation and search for lower states, in the DFT code, 3 runs (190 atoms): 154 to 374 s each on 8 vCPUs (AMD EPYC 9755).", "HSEsol relaxation and search for lower states of the perfect supercell, in the DFT code (190 atoms): 33 s on one H200.", "HSEsol relaxation and search for lower states, in the DFT code, 3 runs (190 atoms): 40 to 43 s each on one H100.", "r²SCAN relaxation and search for lower states of the perfect supercell, in the DFT code (380 atoms): 259 s on 16 vCPUs (AMD EPYC).", "r²SCAN relaxation and search for lower states, in the DFT code, 3 runs (380 atoms): 471 to 1,634 s each on 16 vCPUs (AMD EPYC 9755)."]}